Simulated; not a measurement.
{"film": "amorphous In–Ga–Zn oxide (In:Ga:Zn = 1:3:2)", "defect": "one added O", "series": "Added O atoms in amorphous In–Ga–Zn oxide (In:Ga:Zn = 1:3:2), from site to site", "method": "Plane-wave PAW DFT in our DFT code, at the one k-point (¼, ¼, ¼) and at the film's own fixed lattice. r²SCAN found the structures, with the middle of a smooth cutoff at 330 eV in the searches and then at 540 eV. HSE06, DD-PBE0 and HISS are single points at those structures, at 510 eV. DD-PBE0 has 1/ε∞ = 0.294 of exact exchange, by the film's calculated ε∞, and HISS is a double range-separated hybrid. An even number of electrons was relaxed without spin, and then tested for a lower magnetic state in r²SCAN, but in the hybrids only at a peroxide's saddles with a narrow gap. \"HSE06, relaxed\" is no single point, but has each structure converged again in HSE06. At each charge DFT relaxed starting structures about the site. Where a first round of those gave a form of the wanted sort, with an even number of electrons, a learned potential proposed more. The lowest form of that sort was taken, which needn't be the lowest in the cell. Where hops were searched, it then settled, step by step, into any lower minimum that it reaches with its charge kept, either over less than 0.2 eV or, if that minimum is no hop away, by a way no higher than its lowest hop. The film wasn't annealed about it. At −2 the added O is an oxide ion like the rest, and is taken to be the one that is left over when all O are matched to the perfect film's sites by the least movement. At 0 two O are bonded, as a peroxide. The first starts lay within about 3.5 Å of the chosen O, and were followed wherever they relaxed to. The charge −1, which has one hole within 4.2 Å of the added O, was searched from their forms. A single hole counts as trapped if two atoms have at least 0.45 of its spin in r²SCAN, by Hirshfeld's moments. r²SCAN tends to spread a hole, and to distort the film too little about it. It may find none where a hybrid would, and the hybrids' single points may bind one too weakly. That, or a missed form, would make the correlation energy U too low. So a hole was also relaxed in HSE06 directly, with the metals pushed back from one O near the defect, and the spin set there. It began from r²SCAN's lowest minimum, or from the form with no hole, and r²SCAN's starts may include its result. In \"HSE06, relaxed\", levels and comparisons between sites take the lower of the two forms, unless that hole went over 4.2 Å away. Where it's over 0.1 eV the lower, those comparisons leave out the other methods' values that involve this charge, as a film's means always do. They leave out those values in every method where HSE06's hole didn't stay at the defect, and r²SCAN's lies over 0.2 eV above one that spread or went elsewhere. A hop moves the defect by over 1.5 Å, or changes which anions are bonded to each other. It keeps its charge all the way, and in r²SCAN has a barrier back of at least 0.15 eV. Ways on which the charge leaves for a band weren't aimed at, and don't count. An oxide ion often moves by pushing on the next, so any O within 3 Å of it may make that move. But where the spare's own place moves no more than 1.5 Å, it's called a rearrangement, and isn't ranked among the ion's hops. A peroxide's paths were searched without spin, so a lower one on which its two holes part would be missed. A hop's barrier is r²SCAN's highest saddle over the start, with no zero-point energy or correction for images. Where it has several, those within 0.1 eV of that one were tested too, and some lower ones, as where its prefactor is large. So was every saddle at which a peroxide's bond is over 1.6 Å long, or shared with a third O, as the hybrids raise those. Its rate adds the waiting time over any of them that lengthens the wait by a quarter or more in some method. An untested one may still be the slowest. A rate is along that one way, and counts no time in any minimum but the start. A hop's end may fall further. A single hop may be undone, so these aren't the activation energies of diffusion. Climbing-image nudged elastic bands (NEBs) ran towards the likeliest neighbouring minima. A saddle was sought at each hump, and any that converged was relaxed down both sides, until saddles, or NEBs with no hump, joined the two ends, or a few rounds had run. The lowest hops found are given, with each sort of end in turn. Rates are from harmonic transition-state theory with quantum modes and no thermal expansion, times Skodje and Truhlar's tunnelling factor for a parabolic barrier. A prefactor is one saddle's rate divided by exp(−barrier/kT), so it includes the zero-point energy, which the barrier leaves out. Every method's rate has r²SCAN's prefactor, in which any other mode within 15 cm⁻¹ of zero counts as 15. The modes are the whole cell's, at the lower cutoff. Structures and charges are r²SCAN's. A way that was still unjoined after a few rounds of NEBs was dropped, unless those put it under every joined hop, in which case more were run. In, Ga and Zn count as bonded to O, F or N within 2.65, 2.35 and 2.5 Å, and to Cl within 0.35 more. Two anions are bonded within 2.1 Å, or 2.3 with Cl. A metal's count of O leaves out an added O₂. Its bond to O is broken or made if it passes that length by 0.15 Å on both sides.", "film's_making": "The film is modelled by 8 cubic, periodic and stoichiometric cells of 168 atoms, with no surface and no hydrogen of their own. A learned potential cooled each from a melt, at 10 K/ps from 1,900 to 700 K, at no pressure. r²SCAN relaxed the cells to zero pressure, though a cube keeps a shear stress of about 1 GPa, and aged them: it put a vacancy (neutral, and +2) or a proton at each O, or a hydride beside each metal atom, relaxed, undid that and relaxed again, and kept any form that was over 0.04 eV lower with no O–O or metal–metal bond. A wider search can still find lower ones. A sputtered or ALD film isn't made so, and its structure may differ.", "known_errors": "At 14 sites of seven such defects in two compositions, r²SCAN's search was repeated with about twice the starts and paths. Two, of F and Cl in an O's place, found lower starts and hadn't ended. Of the others' 14 lowest barriers, eight stayed within 0.05 eV, and six fell, by 3 to 23%, so a lower hop is often missed. Converged again in cells four times as large, in r²SCAN at the lower cutoff, 13 barriers moved by 0.06 eV (root mean square; 4% of their mean), and one of them by about 20%. Another, which moves 26 atoms, didn't converge there. At the same structures, 94 r²SCAN barriers, none of them O₂'s, differed in VASP by 0.05 eV (root mean square; 4% of their mean), and the oxide ion's by 9%. Against the RPA at the same structures, 131 barriers of F, Cl, N₂ and the oxide ion differed by 8% in r²SCAN, 4% in HSE06, 5% in DD-PBE0 and 14% in HISS (root mean squares, over their mean of 1.3 eV). But 31 of a peroxide were on average 5% under the RPA's in r²SCAN, and 28% over it in HSE06, 33% in DD-PBE0 and 55% in HISS. These defects' prefactors weren't tested, and nor was the harmonic approximation.", "lab_check": "We know of no measured barrier or rate that is surely this defect's, so these values are unchecked.", "cell": {"atoms": "In12 Ga36 Zn24 O96", "side_Å": 12.89, "film's_density_g/cm³": 5.48}, "site": "cell 5, site 123, an O that was chosen at random, apart from its cell's others", "charges": [{"charge": "−2", "start": {"it_is": "an oxide ion", "its_anions": [{"atom": "O", "its_metals_(and_how_many_O_each_has)": "Ga at 1.94 Å (4 O), Ga at 1.98 Å (5 O), Ga at 2.02 Å (5 O), In at 2.26 Å (6 O)", "Bader_charge_e": -1.32}]}, "other_charges'_lowest_forms,_with_electrons_at_the_conduction_edge": {"0": {"away_Å": 5.7, "over_this_start,_with_that_move_but_no_barrier_eV": {"r²SCAN": 1.82, "HSE06": 2.17, "DD-PBE0": 3.18, "HISS": 3.18, "HSE06, relaxed": 2.2}}, "−1": {"away_Å": 1.6, "over_this_start,_with_that_move_but_no_barrier_eV": {"r²SCAN": 1.24, "HSE06": 1.53, "DD-PBE0": 2.03, "HISS": 2.07, "HSE06, relaxed": 1.56}}}, "search": "64 relaxations at neighbouring places, 23 NEBs and 24 saddles, some of which may be the same", "hops": [{"hop": "the spare oxide ion moves on", "the_spare's_place_moves,_whichever_O_takes_it,_by_Å": 4.78, "saddles_on_the_way": 4, "film's_change": {"furthest_move": "O by 2.60 Å", "move_over_0.5_Å": "8 O, 3 Ga and 3 Zn", "bonds_broken": "3 In–O, 4 Ga–O and 3 Zn–O", "bonds_made": "2 In–O, 5 Ga–O and 4 Zn–O"}, "saddle": {"its_unstable_mode_moves_most": "O", "moving_O's_metals": "Ga at 1.76 Å (4 O), Ga at 1.89 Å (5 O)", "atoms_within_3.5_Å_of_the_moving_O_xyz": "O 0.00 0.00 0.00; Ga 0.09 1.75 0.08; Ga 1.77 -0.63 0.13; O 2.06 0.41 -1.47; O 0.97 -2.37 0.22; O 2.23 0.25 1.68; O -1.51 2.30 0.87; Zn 1.04 -0.48 -2.76; O -0.28 2.91 -1.39; Ga -0.06 -2.82 1.69; O 1.42 2.90 0.78; O -1.84 -2.43 1.49; O -1.06 -0.04 -3.24; O -3.23 -0.77 -1.02", "imaginary_wavenumber_cm⁻¹": 57}, "end": {"it_is": "an oxide ion", "its_anions": [{"atom": "O", "its_metals_(and_how_many_O_each_has)": "Ga at 1.81 Å (4 O), Zn at 2.01 Å (5 O), Ga at 2.01 Å (5 O)", "Bader_charge_e": -1.3}]}, "end_over_the_start_eV": {"r²SCAN": 0.5, "HSE06": 0.48, "DD-PBE0": 0.51, "HISS": 0.59, "HSE06, relaxed": 0.48}, "barrier_eV": {"r²SCAN": 0.81, "HSE06": 0.77, "DD-PBE0": 0.79, "HISS": 0.83, "HSE06, relaxed": 0.77}, "barrier's_range_across_methods": {"eV": 0.06, "percent_of_their_mean": 7}, "zero-point_change_eV": 0.02, "rates": {"100 °C": {"prefactor_THz": 2.3, "log10_of_the_rate_per_second": {"r²SCAN": 1.4, "HSE06": 2.0, "DD-PBE0": 1.7, "HISS": 1.2, "HSE06, relaxed": 2.0}, "range_in_decades": 0.8}, "250 °C": {"prefactor_THz": 2.7, "log10_of_the_rate_per_second": {"r²SCAN": 4.6, "HSE06": 5.0, "DD-PBE0": 4.8, "HISS": 4.5, "HSE06, relaxed": 5.0}, "range_in_decades": 0.6}, "400 °C": {"prefactor_THz": 2.8, "log10_of_the_rate_per_second": {"r²SCAN": 6.4, "HSE06": 6.7, "DD-PBE0": 6.6, "HISS": 6.3, "HSE06, relaxed": 6.7}, "range_in_decades": 0.4}}, "notes": ["Much of the cell rearranges on the way, so its barrier and prefactor may depend strongly on the cell's size."]}, {"hop": "the spare oxide ion moves on", "the_spare's_place_moves,_whichever_O_takes_it,_by_Å": 2.08, "saddles_on_the_way": 3, "film's_change": {"furthest_move": "O by 2.08 Å", "move_over_0.5_Å": "5 O and 1 Ga", "bonds_broken": "1 In–O, 3 Ga–O and 1 Zn–O", "bonds_made": "1 In–O, 3 Ga–O and 2 Zn–O"}, "saddle": {"its_unstable_mode_moves_most": "O", "moving_O's_metals": "Ga at 1.90 Å (5 O), In at 2.03 Å (5 O), In at 2.12 Å (6 O)", "atoms_within_3.5_Å_of_the_moving_O_xyz": "O 0.00 0.00 0.00; Ga 1.66 -0.79 0.46; In 0.30 1.65 -1.15; In -1.96 -0.29 0.75; O 2.27 0.57 -0.89; O 0.62 -1.90 1.54; O -1.42 1.53 1.67; O -2.27 -0.06 -1.45; Zn 0.24 1.82 2.26; Ga -1.31 -1.17 -2.52; O 0.47 -1.66 -2.63; O -2.08 -2.37 0.23; Zn 2.04 -0.38 -2.57; O 0.68 3.27 0.10; O 2.69 -2.16 -0.47; O -1.49 2.57 -1.83", "imaginary_wavenumber_cm⁻¹": 98}, "end": {"it_is": "an oxide ion", "its_anions": [{"atom": "O", "its_metals_(and_how_many_O_each_has)": "Ga at 1.96 Å (5 O), Zn at 2.02 Å (4 O), In at 2.11 Å (6 O), In at 2.16 Å (6 O)", "Bader_charge_e": -1.3}]}, "end_over_the_start_eV": {"r²SCAN": 0.47, "HSE06": 0.42, "DD-PBE0": 0.42, "HISS": 0.45, "HSE06, relaxed": 0.41}, "barrier_eV": {"r²SCAN": 0.83, "HSE06": 0.74, "DD-PBE0": 0.73, "HISS": 0.71, "HSE06, relaxed": 0.73}, "barrier's_range_across_methods": {"eV": 0.13, "percent_of_their_mean": 17}, "zero-point_change_eV": 0.05, "rates": {"100 °C": {"prefactor_THz": 1.0, "log10_of_the_rate_per_second": {"r²SCAN": 0.7, "HSE06": 2.0, "DD-PBE0": 2.2, "HISS": 2.5, "HSE06, relaxed": 2.2}, "range_in_decades": 1.7}, "250 °C": {"prefactor_THz": 1.4, "log10_of_the_rate_per_second": {"r²SCAN": 4.1, "HSE06": 5.0, "DD-PBE0": 5.1, "HISS": 5.3, "HSE06, relaxed": 5.1}, "range_in_decades": 1.2}, "400 °C": {"prefactor_THz": 1.5, "log10_of_the_rate_per_second": {"r²SCAN": 5.9, "HSE06": 6.7, "DD-PBE0": 6.7, "HISS": 6.9, "HSE06, relaxed": 6.7}, "range_in_decades": 1.0}}}], "barriers_of_the_other_hops_that_were_found,_in_r²SCAN_at_the_lower_cutoff_eV": [1.26, 1.78, 1.92, 1.99, 2.42, 2.43], "notes": ["While its hops were searched, it settled 0.11 eV under the first search's lowest form, in r²SCAN, and they start from there."]}, {"charge": "0", "start": {"it_is": "a peroxide ion", "bonds": ["O–O at 1.474 Å"], "its_anions": [{"atom": "O", "its_metals_(and_how_many_O_each_has)": "Ga at 1.88 Å (4 O), Zn at 2.05 Å (4 O)", "Bader_charge_e": -0.7}, {"atom": "O", "its_metals_(and_how_many_O_each_has)": "Zn at 2.13 Å (5 O), In at 2.21 Å (5 O)", "Bader_charge_e": -0.7}]}, "other_charges'_lowest_forms,_with_electrons_at_the_conduction_edge": {"−1": {"away_Å": 5.0, "over_this_start,_with_that_move_but_no_barrier_eV": {"r²SCAN": -0.58, "HSE06": -0.64, "DD-PBE0": -1.15, "HISS": -1.11, "HSE06, relaxed": -0.64}}, "−2": {"away_Å": 5.7, "over_this_start,_with_that_move_but_no_barrier_eV": {"r²SCAN": -1.82, "HSE06": -2.17, "DD-PBE0": -3.18, "HISS": -3.18, "HSE06, relaxed": -2.2}}}, "search": "36 relaxations at neighbouring places, 36 NEBs and 48 saddles, some of which may be the same", "hops": [{"hop": "the O–O bond passes to another pair of O", "saddles_on_the_way": 3, "film's_change": {"furthest_move": "O by 1.13 Å", "move_over_0.5_Å": "2 O, 1 Ga, 1 Zn and 1 In", "bonds_broken": "1 Ga–O", "bonds_made": "2 In–O and 2 Ga–O"}, "saddle": {"its_unstable_mode_moves_most": "O", "bonds": ["O–O at 1.925 Å", "O–O at 1.931 Å"], "its_anions": [{"atom": "O", "its_metals_(and_how_many_O_each_has)": "Ga at 1.89 Å (4 O), Ga at 1.93 Å (5 O), In at 2.29 Å (5 O)", "Bader_charge_e": -1.1}, {"atom": "O", "its_metals_(and_how_many_O_each_has)": "Zn at 1.95 Å (4 O), Ga at 1.99 Å (5 O), In at 2.20 Å (5 O)", "Bader_charge_e": -1.05}, {"atom": "O", "its_metals_(and_how_many_O_each_has)": "Ga at 1.91 Å (5 O), Zn at 2.07 Å (4 O)", "Bader_charge_e": -0.65}], "moving_O's_metals": "Ga at 1.91 Å (5 O), Zn at 2.07 Å (4 O)", "atoms_within_3.5_Å_of_the_moving_O_xyz": "O 0.00 0.00 0.00; Ga 0.86 -1.05 1.35; O -1.81 -0.38 0.53; O 1.93 -0.03 0.00; Zn 0.08 -0.61 -1.98; Zn 1.83 1.87 -0.44; O -0.58 -2.26 -1.27; O 0.54 0.19 2.68; Ga -1.76 -2.27 0.18; Ga -2.70 1.14 -0.15; O -0.15 -2.63 1.36; O -1.64 2.40 -0.86; O 0.93 2.19 -2.08; O -1.13 0.45 -3.14; Ga -0.84 2.19 -2.50; O 1.76 -1.17 -2.71", "imaginary_wavenumber_cm⁻¹": 350}, "end": {"it_is": "a peroxide ion", "bonds": ["O–O at 1.484 Å"], "its_anions": [{"atom": "O", "its_metals_(and_how_many_O_each_has)": "Ga at 1.95 Å (4 O), Ga at 2.00 Å (5 O), In at 2.49 Å (5 O)", "Bader_charge_e": -0.81}, {"atom": "O", "its_metals_(and_how_many_O_each_has)": "Ga at 1.99 Å (5 O), Zn at 2.14 Å (4 O)", "Bader_charge_e": -0.65}]}, "end_over_the_start_eV": {"r²SCAN": 0.85, "HSE06": 0.87, "DD-PBE0": 0.85, "HISS": 0.81, "HSE06, relaxed": 0.86}, "barrier_eV": {"r²SCAN": 1.39, "HSE06": 1.75, "DD-PBE0": 1.82, "HISS": 1.93, "HSE06, relaxed": 1.75}, "barrier's_range_across_methods": {"eV": 0.54, "percent_of_their_mean": 31}, "zero-point_change_eV": 0.0, "rates": {"100 °C": {"prefactor_THz": 2.4, "log10_of_the_rate_per_second": {"r²SCAN": -6.4, "HSE06": -11.3, "DD-PBE0": -12.1, "HISS": -13.7, "HSE06, relaxed": -11.3}, "range_in_decades": 7.3}, "250 °C": {"prefactor_THz": 2.4, "log10_of_the_rate_per_second": {"r²SCAN": -1.0, "HSE06": -4.5, "DD-PBE0": -5.1, "HISS": -6.2, "HSE06, relaxed": -4.5}, "range_in_decades": 5.2}, "400 °C": {"prefactor_THz": 2.3, "log10_of_the_rate_per_second": {"r²SCAN": 1.9, "HSE06": -0.8, "DD-PBE0": -1.2, "HISS": -2.1, "HSE06, relaxed": -0.8}, "range_in_decades": 4.0}}}], "barriers_of_the_other_hops_that_were_found,_in_r²SCAN_at_the_lower_cutoff_eV": [1.49, 1.53, 1.55, 1.56, 1.64, 1.78, 1.95], "notes": ["In r²SCAN, HSE06, DD-PBE0, HISS and relaxed HSE06, another charge's lowest form lies under the top of every hop that was found, so it may sooner change its charge in a film that has free electrons. Doing so in place may take more."]}], "note_on_the_runs": "A run of rough relaxations has up to four, with the time of all and the steps of the longest.", "run_times": ["rough r²SCAN relaxations of a search, in our DFT code, 30 runs (169 atoms): 224 to 1,291 s each on 4 vCPUs (AMD EPYC, AMD EPYC 9755, Intel Xeon).", "rough r²SCAN bands, with their saddles and descents, in our DFT code, 59 runs (169 atoms): 313 to 3,185 s each on 4 vCPUs (AMD EPYC, AMD EPYC 9755, Intel Xeon).", "r²SCAN saddle search and single point, in our DFT code, 3 runs (169 atoms): 260 to 449 s each on 8 vCPUs (AMD EPYC 9755).", "single points in HSE06, DD-PBE0, HISS, with the search for lower states, in our DFT code, 6 runs (169 atoms): 38 to 93 s each on one H100.", "HSE06 saddle search and single point, in our DFT code, 3 runs (169 atoms): 29 to 51 s each on one H100.", "r²SCAN relaxation and single point, in our DFT code, 3 runs (169 atoms): 212 to 246 s each on 8 vCPUs (AMD EPYC 9755).", "HSE06 relaxation and single point, in our DFT code, 3 runs (169 atoms): 23 to 33 s each on one H100.", "the whole cell's rough r²SCAN force constants, by finite differences, in our DFT code, 3 runs (169 atoms): 207 to 208 s each on one H100.", "the whole cell's rough r²SCAN force constants, by finite differences, in our DFT code, 2 runs (169 atoms): 11,052 to 34,463 s each on 4 vCPUs (AMD EPYC, Intel Xeon)."]}